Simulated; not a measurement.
{"material": "Pm-3m K₃OI(110) on Ibam Ba₂ZnSb₂(010)", "family": "junctions of semiconductors and insulators", "design": {"substrate": "Ba2ZnSb2", "film": "K3OI", "fit": 1}, "method": "One abrupt interface between two stoichiometric slabs in vacuum, at 0 K, with the film strained to the substrate. Indices are on the axes of each space group's standard setting. Each crystal was relaxed beforehand in r²SCAN+rVV10 in VASP. The learned potential PET-MAD ranked its faces and endings, and with D3 chose the arrangement, and but for magnetic metals and some other magnets set the film's thinning and inner displacements and each slab's far face, which DFT holds as they are. r²SCAN+rVV10 in our DFT code (PAW, 480 eV, dipole correction) relaxed up to 6 Å on each side of the interface, and the same atoms of each slab alone, for up to three pairs of endings. The values are those of the pair with the highest work of separation less the cost of its two cuts, which is the potential's less what the bare slabs gain in DFT. Band edges are those of the unstrained bulk crystals in HSE06, plus any spin–orbit shift from r²SCAN in VASP, lined up by the atoms' potentials in each slab's middle, and followed to the interface along any field there.", "check_against_measurements": {"summary": "The valence offsets were compared with published measurements on 103 pairs, whatever face was measured, and the conduction offsets on 40, many of them derived from measured gaps. They were 0.91 and 0.93 eV off (root mean square). Half of the valence offsets were within 0.38 eV, but 19 missed by over 1 eV, and the worst by 3.9 eV. Sorted afterwards, those with a face that is said to be made neutral by a partly filled plane, or with a warning of a field, did no better than predicting no change, and those with a gap of over 6 eV were about 1.2 eV off. The work and the dipole are unchecked. About a fifth of the library was added after this comparison: most of its magnets, ordered alloys and semimetals, every crystal of over 24 atoms, and those with Pr, Nd or a noble gas.", "properties": {"valence offset": {"bar": "missed, with a mean error in a change of 0.92 eV, against a bar of 0.35 and 1.76 for predicting no change", "least_change_taken_as_resolved": "0.95 eV"}, "conduction offset": {"bar": "missed, with a mean error in a change of 0.70 eV, against a bar of 0.35 and 1.42 for predicting no change", "least_change_taken_as_resolved": "0.95 eV"}}}, "known_limit": "Our DFT code often warns that a k-mesh, which is shifted off Γ, lacks the crystal's symmetry. For 107 bulk crystals with that warning, the HSE06 gaps were within 0.1 eV of VASP's. Its effect on the slabs is untested.", "warnings": ["Nothing tests how far the two crystals would react in time, or whether this interface could be grown. Other faces, endings or oxygen contents can give very different values."], "caution": "Some of these results are doubtful; see the notes after them.", "substrate": {"formula": "Ba2ZnSb2", "space_group": "Ibam", "lattice_lengths_A": [7.205, 14.174, 6.968], "face": "(010)", "cells_in_the_ending": 1, "outer_planes_before_relaxing": "Ba₂, Sb₂ at 0.4 Å, Zn₂ at 1.9 Å", "on_the_relaxed_bare_face": "each element's outermost atom lies at a depth of 0.0 Å for Ba, 0.3 Å for Sb and 1.9 Å for Zn", "hse06_gap_eV": 0.62, "r2scan_rvv10_gap_without_spin_orbit_coupling_eV": 0.56, "spin_orbit_coupling_included": true, "bare_ionisation_energy_eV": 3.0, "bare_electron_affinity_eV": 2.38}, "film": {"formula": "K3OI", "space_group": "Pm-3m", "lattice_lengths_A": [5.258, 5.258, 5.258], "face": "(110)", "cells_in_the_ending": 1, "outer_planes_before_relaxing": "K, KOI at 1.9 Å (the cut goes through a plane of K₂, and leaves it partly filled, with K)", "on_the_relaxed_bare_face": "each element's outermost atom lies at a depth of 0.0 Å for K, 1.6 Å for O and 1.6 Å for I", "note": "The lattice lengths are the unstrained crystal's, and the bare levels the strained film's.", "hse06_gap_eV": 2.36, "r2scan_rvv10_gap_without_spin_orbit_coupling_eV": 1.57, "spin_orbit_coupling_included": true, "bare_ionisation_energy_eV": 2.02, "bare_electron_affinity_eV": -0.34}, "fit": "4 cells of K₃OI(110) on 3 of Ba₂ZnSb₂(010), with [1-10] along [100], in 150.6 Å² and 220 atoms; the film is strained by −0.6% and −3.1% in the plane and +1.4% along its normal", "values": {"valence_offset_eV": -1.05, "conduction_offset_eV": 0.69, "work_of_separation_J_per_m2": 0.47, "shortest_distance_across_A": 2.37, "interface_dipole_eV": -2.03, "alignment": "straddling (type I), with the lower conduction edge in Ba₂ZnSb₂ and the higher valence edge in Ba₂ZnSb₂"}, "standard_errors": {}, "definitions": {"valence_offset_eV": "The film's valence edge less the substrate's.", "conduction_offset_eV": "The film's conduction edge less the substrate's.", "work_of_separation_J_per_m2": "The energy to part the interface into two relaxed slabs, with the film still strained.", "shortest_distance_across_A": "The shortest distance between an atom of the substrate and one of the film.", "interface_dipole_eV": "How far joining raises the film's levels against the substrate's, from where a common vacuum level puts them."}, "search": ["the learned potential PET-MAD, with D3's dispersion, relaxed 32 placings, and has a work of separation of 0.47 J/m² for this one", "Ba₂ZnSb₂ ends, before relaxing and in one cell of its face, in Ba₂, Sb₂ at 0.4 Å, Zn₂ at 1.9 Å", "K₃OI ends, before relaxing and in one cell of its face, in K, KOI at 1.9 Å (the cut goes through a plane of K₂, and leaves it partly filled, with K)"], "other_endings": [], "bonding": "shortest distance across 2.37 Å (O–Ba, the film's atom first); contacts within 1.17 times their covalent radii and 0.7 Å of both atoms' shortest: O–Ba 1.3 per nm² at 2.37 Å, K–Sb 6.0 per nm² at 3.31–3.82 Å, K–Ba 2.0 per nm² at 3.60–4.45 Å", "structure": {"cell_A": [[0.0, 7.205, 0.0], [-20.905, 0.0, 0.0], [0.0, 0.0, 60.48]], "symbols": "Ba Ba Sb Sb Zn Zn Sb Sb Ba Ba Ba Ba Sb Sb Zn Zn Sb Sb Ba Ba Ba Ba Sb Sb Zn Zn Sb Sb Ba Ba Ba Ba Sb Sb Zn Zn Sb Sb Ba Ba Ba Ba Sb Sb Zn Zn Sb Sb Ba Ba Ba Ba Sb Sb Zn Zn Sb Sb Ba Ba Ba Ba Sb Sb Zn Zn Sb Sb Ba Ba Ba Ba Sb Sb Zn Zn Sb Sb Ba Ba Ba Ba Sb Sb Zn Zn Sb Sb Ba Ba Ba Ba Sb Sb Zn Zn Sb Sb Ba Ba Ba Ba Sb Sb Zn Zn Sb Sb Ba Ba Ba Ba Sb Sb Zn Zn Sb Sb Ba Ba K K O I K K K O I K K K O I K K K O I K K K O I K K K O I K K K O I K K K O I K K K O I K K K O I K K K O I K K K O I K K K O I K K K O I K K K O I K K K O I K K K O I K K K O I K K K O I K K K O I K", "substrate_atoms": 120, "positions_from_the_learned_potential_A": [[-13.93, 5.69, 7.37], [-10.45, 1.53, 7.37], [-10.45, 5.1, 7.72], [-13.93, 2.13, 7.72], [-12.19, 3.61, 9.29], [-8.71, 3.61, 9.29], [-10.45, 2.13, 10.81], [-13.93, 5.09, 10.81], [-6.96, 1.45, 11.22], [-10.45, 5.76, 11.22], [-10.45, 2.14, 14.39], [-13.94, 5.07, 14.39], [-13.94, 1.48, 14.76], [-10.45, 5.73, 14.76], [-8.71, 0.0, 16.33], [-12.19, 0.0, 16.33], [-13.94, 5.73, 17.89], [-10.45, 1.48, 17.89], [-10.45, 5.07, 18.27], [-6.97, 2.14, 18.27], [-13.94, 5.74, 21.47], [-10.45, 1.46, 21.47], [-10.45, 5.08, 21.85], [-13.94, 2.12, 21.85], [-12.19, 3.6, 23.41], [-8.71, 3.6, 23.41], [-10.45, 2.12, 24.98], [-13.94, 5.08, 24.98], [-6.97, 1.46, 25.35], [-10.45, 5.74, 25.35], [-10.46, 2.11, 28.51], [-13.92, 5.08, 28.55], [-13.94, 1.44, 28.93], [-10.45, 5.67, 28.93], [-8.78, 7.12, 30.47], [-12.08, 7.06, 30.56], [-6.97, 5.83, 32.06], [-10.42, 1.53, 31.95], [-10.25, 5.08, 32.99], [-6.97, 2.2, 32.09], [-6.97, 5.69, 7.37], [-3.48, 1.53, 7.37], [-3.48, 5.1, 7.72], [-6.96, 2.13, 7.72], [-5.22, 3.61, 9.29], [-1.74, 3.61, 9.29], [-3.48, 2.13, 10.81], [-6.96, 5.09, 10.81], [-20.9, 1.45, 11.22], [-3.48, 5.76, 11.22], [-3.48, 2.14, 14.39], [-6.97, 5.07, 14.39], [-6.97, 1.48, 14.76], [-3.48, 5.73, 14.76], [-1.74, 0.0, 16.33], [-5.23, 0.0, 16.33], [-6.97, 5.73, 17.89], [-3.48, 1.48, 17.89], [-3.48, 5.07, 18.27], [-0.0, 2.14, 18.27], [-6.97, 5.74, 21.47], [-3.48, 1.46, 21.47], [-3.48, 5.08, 21.85], [-6.97, 2.12, 21.85], [-5.23, 3.6, 23.41], [-1.74, 3.6, 23.41], [-3.48, 2.12, 24.98], [-6.97, 5.08, 24.98], [-0.0, 1.46, 25.35], [-3.48, 5.74, 25.35], [-3.49, 2.11, 28.51], [-6.97, 5.06, 28.52], [-6.97, 1.42, 28.87], [-3.49, 5.68, 28.93], [-1.86, 7.07, 30.56], [-5.16, 7.12, 30.47], [-0.04, 5.8, 32.15], [-3.52, 1.54, 31.95], [-3.69, 5.08, 32.99], [-0.17, 2.27, 32.17], [-20.9, 5.69, 7.37], [-17.42, 1.53, 7.37], [-17.42, 5.1, 7.72], [-20.9, 2.13, 7.72], [-19.16, 3.61, 9.29], [-15.68, 3.61, 9.29], [-17.41, 2.13, 10.81], [-20.9, 5.09, 10.81], [-13.93, 1.45, 11.22], [-17.42, 5.76, 11.22], [-17.42, 2.14, 14.39], [-20.91, 5.07, 14.39], [-20.91, 1.48, 14.76], [-17.42, 5.73, 14.76], [-15.68, 0.0, 16.33], [-19.16, 0.0, 16.33], [0.0, 5.73, 17.89], [-17.42, 1.48, 17.89], [-17.42, 5.07, 18.27], [-13.94, 2.14, 18.27], [-20.91, 5.74, 21.47], [-17.42, 1.46, 21.47], [-17.42, 5.08, 21.85], [0.0, 2.12, 21.85], [-19.16, 3.6, 23.41], [-15.68, 3.6, 23.41], [-17.42, 2.12, 24.98], [0.0, 5.08, 24.98], [-13.94, 1.46, 25.35], [-17.42, 5.74, 25.35], [-17.43, 2.1, 28.55], [-0.02, 5.08, 28.55], [-0.0, 1.45, 28.93], [-17.43, 5.7, 29.02], [-15.66, 0.0, 30.54], [-19.19, 0.0, 30.55], [-13.9, 5.79, 32.14], [-17.42, 1.43, 32.14], [-17.42, 4.97, 32.36], [-13.77, 2.26, 32.16], [-20.03, 0.57, 53.11], [-17.42, 5.67, 51.51], [-20.04, 6.05, 51.46], [-17.42, 2.17, 51.47], [-20.04, 4.07, 49.76], [-20.04, 0.51, 49.5], [-17.42, 2.4, 47.73], [-20.03, 2.4, 47.73], [-17.42, 6.0, 47.73], [-20.03, 0.6, 45.85], [-20.03, 4.2, 45.85], [-17.42, 6.0, 43.96], [-20.03, 6.0, 43.96], [-17.42, 2.4, 43.96], [-20.03, 4.2, 42.08], [-20.03, 0.6, 42.08], [-17.41, 2.37, 40.29], [-20.06, 2.39, 40.28], [-17.42, 5.96, 40.34], [-20.04, 0.43, 38.51], [-20.07, 4.02, 38.24], [-17.41, 5.58, 36.74], [-19.92, 5.97, 36.63], [-17.41, 2.16, 36.83], [-19.63, 0.47, 34.91], [-4.36, 0.57, 53.11], [-1.74, 5.67, 51.51], [-4.36, 6.05, 51.46], [-1.74, 2.17, 51.47], [-4.36, 4.07, 49.76], [-4.36, 0.51, 49.5], [-1.74, 2.4, 47.73], [-4.35, 2.4, 47.73], [-1.74, 6.0, 47.73], [-4.35, 0.6, 45.85], [-4.35, 4.2, 45.85], [-1.74, 6.0, 43.96], [-4.35, 6.0, 43.96], [-1.74, 2.4, 43.96], [-4.35, 4.2, 42.08], [-4.35, 0.6, 42.08], [-1.72, 2.42, 40.21], [-4.35, 2.43, 40.06], [-1.82, 5.97, 40.22], [-4.28, 0.52, 38.51], [-4.19, 4.09, 37.82], [-1.26, 5.52, 35.69], [-4.14, 5.43, 35.33], [-1.58, 2.04, 36.52], [-4.32, 0.74, 35.04], [-9.58, 0.57, 53.11], [-6.97, 5.67, 51.51], [-9.59, 6.05, 51.46], [-6.97, 2.17, 51.47], [-9.58, 4.07, 49.76], [-9.58, 0.51, 49.5], [-6.97, 2.4, 47.73], [-9.58, 2.4, 47.73], [-6.97, 6.0, 47.73], [-9.58, 0.6, 45.85], [-9.58, 4.2, 45.85], [-6.97, 6.0, 43.96], [-9.58, 6.0, 43.96], [-6.97, 2.4, 43.96], [-9.58, 4.2, 42.08], [-9.58, 0.6, 42.08], [-6.96, 2.52, 40.18], [-9.58, 2.43, 40.06], [-6.96, 6.04, 40.13], [-9.65, 0.52, 38.51], [-9.74, 4.09, 37.82], [-6.96, 5.32, 35.45], [-9.79, 5.43, 35.32], [-6.96, 1.98, 36.69], [-9.6, 0.72, 35.04], [-14.81, 0.57, 53.11], [-12.19, 5.67, 51.51], [-14.81, 6.05, 51.46], [-12.19, 2.17, 51.47], [-14.81, 4.07, 49.76], [-14.81, 0.51, 49.5], [-12.19, 2.4, 47.73], [-14.81, 2.4, 47.73], [-12.19, 6.0, 47.73], [-14.81, 0.6, 45.85], [-14.81, 4.2, 45.85], [-12.19, 6.0, 43.96], [-14.81, 6.0, 43.96], [-12.19, 2.4, 43.96], [-14.81, 4.2, 42.08], [-14.81, 0.6, 42.08], [-12.21, 2.43, 40.21], [-14.78, 2.39, 40.28], [-12.11, 5.97, 40.23], [-14.79, 0.43, 38.52], [-14.76, 4.02, 38.24], [-12.66, 5.52, 35.69], [-14.91, 5.97, 36.63], [-12.34, 2.04, 36.52], [-15.19, 0.47, 34.92]], "relaxed_positions_A": [[-13.93, 5.69, 7.37], [-10.45, 1.53, 7.37], [-10.45, 5.1, 7.72], [-13.93, 2.13, 7.72], [-12.19, 3.61, 9.29], [-8.71, 3.61, 9.29], [-10.45, 2.13, 10.81], [-13.93, 5.09, 10.81], [-6.96, 1.45, 11.22], [-10.45, 5.76, 11.22], [-10.45, 2.14, 14.39], [-13.94, 5.07, 14.39], [-13.94, 1.48, 14.76], [-10.45, 5.73, 14.76], [-8.71, 0.0, 16.33], [-12.19, 0.0, 16.33], [-13.94, 5.73, 17.89], [-10.45, 1.48, 17.89], [-10.45, 5.07, 18.27], [-6.97, 2.14, 18.27], [-13.94, 5.74, 21.47], [-10.45, 1.46, 21.47], [-10.45, 5.08, 21.85], [-13.94, 2.12, 21.85], [-12.19, 3.6, 23.41], [-8.71, 3.6, 23.41], [-10.45, 2.12, 24.98], [-13.94, 5.08, 24.98], [-6.97, 1.46, 25.35], [-10.45, 5.74, 25.35], [-10.45, 2.11, 28.54], [-13.92, 5.09, 28.57], [-13.94, 1.45, 28.91], [-10.45, 5.67, 28.91], [-8.79, 7.11, 30.5], [-12.06, 7.05, 30.57], [-6.97, 5.82, 32.08], [-10.42, 1.54, 31.96], [-10.25, 5.07, 33.05], [-6.97, 2.2, 32.1], [-6.97, 5.69, 7.37], [-3.48, 1.53, 7.37], [-3.48, 5.1, 7.72], [-6.96, 2.13, 7.72], [-5.22, 3.61, 9.29], [-1.74, 3.61, 9.29], [-3.48, 2.13, 10.81], [-6.96, 5.09, 10.81], [-20.9, 1.45, 11.22], [-3.48, 5.76, 11.22], [-3.48, 2.14, 14.39], [-6.97, 5.07, 14.39], [-6.97, 1.48, 14.76], [-3.48, 5.73, 14.76], [-1.74, 0.0, 16.33], [-5.23, 0.0, 16.33], [-6.97, 5.73, 17.89], [-3.48, 1.48, 17.89], [-3.48, 5.07, 18.27], [0.0, 2.14, 18.27], [-6.97, 5.74, 21.47], [-3.48, 1.46, 21.47], [-3.48, 5.08, 21.85], [-6.97, 2.12, 21.85], [-5.23, 3.6, 23.41], [-1.74, 3.6, 23.41], [-3.48, 2.12, 24.98], [-6.97, 5.08, 24.98], [0.0, 1.46, 25.35], [-3.48, 5.74, 25.35], [-3.49, 2.11, 28.54], [-6.97, 5.07, 28.54], [-6.97, 1.42, 28.86], [-3.49, 5.67, 28.91], [-1.88, 7.06, 30.57], [-5.15, 7.11, 30.49], [-0.05, 5.79, 32.14], [-3.52, 1.55, 31.95], [-3.68, 5.08, 33.05], [-0.17, 2.25, 32.17], [-20.9, 5.69, 7.37], [-17.42, 1.53, 7.37], [-17.42, 5.1, 7.72], [-20.9, 2.13, 7.72], [-19.16, 3.61, 9.29], [-15.68, 3.61, 9.29], [-17.41, 2.13, 10.81], [-20.9, 5.09, 10.81], [-13.93, 1.45, 11.22], [-17.42, 5.76, 11.22], [-17.42, 2.14, 14.39], [-20.91, 5.07, 14.39], [-20.91, 1.48, 14.76], [-17.42, 5.73, 14.76], [-15.68, 0.0, 16.33], [-19.16, 0.0, 16.33], [0.0, 5.73, 17.89], [-17.42, 1.48, 17.89], [-17.42, 5.07, 18.27], [-13.94, 2.14, 18.27], [-20.91, 5.74, 21.47], [-17.42, 1.46, 21.47], [-17.42, 5.08, 21.85], [0.0, 2.12, 21.85], [-19.16, 3.6, 23.41], [-15.68, 3.6, 23.41], [-17.42, 2.12, 24.98], [0.0, 5.08, 24.98], [-13.94, 1.46, 25.35], [-17.42, 5.74, 25.35], [-17.42, 2.1, 28.57], [-0.02, 5.09, 28.57], [-0.0, 1.45, 28.91], [-17.42, 5.7, 28.99], [-15.66, 0.0, 30.55], [-19.19, 0.01, 30.55], [-13.89, 5.79, 32.14], [-17.42, 1.43, 32.15], [-17.42, 4.99, 32.34], [-13.78, 2.25, 32.17], [-20.03, 0.56, 53.12], [-17.42, 5.66, 51.52], [-20.04, 6.04, 51.46], [-17.42, 2.16, 51.48], [-20.03, 4.06, 49.77], [-20.03, 0.5, 49.51], [-17.42, 2.39, 47.74], [-20.03, 2.39, 47.74], [-17.42, 5.99, 47.74], [-20.03, 0.59, 45.85], [-20.03, 4.19, 45.85], [-17.42, 5.99, 43.97], [-20.03, 5.99, 43.97], [-17.42, 2.39, 43.97], [-20.03, 4.19, 42.08], [-20.03, 0.59, 42.08], [-17.42, 2.37, 40.3], [-20.06, 2.38, 40.29], [-17.42, 5.95, 40.35], [-20.04, 0.44, 38.53], [-20.05, 4.01, 38.27], [-17.42, 5.59, 36.75], [-19.91, 5.98, 36.66], [-17.42, 2.18, 36.84], [-19.63, 0.46, 34.95], [-4.35, 0.56, 53.12], [-1.74, 5.66, 51.52], [-4.36, 6.04, 51.46], [-1.74, 2.16, 51.48], [-4.36, 4.06, 49.77], [-4.35, 0.5, 49.51], [-1.74, 2.39, 47.74], [-4.35, 2.39, 47.74], [-1.74, 5.99, 47.74], [-4.35, 0.59, 45.85], [-4.35, 4.19, 45.85], [-1.74, 5.99, 43.97], [-4.35, 5.99, 43.97], [-1.74, 2.39, 43.97], [-4.35, 4.19, 42.08], [-4.35, 0.59, 42.08], [-1.72, 2.42, 40.22], [-4.35, 2.42, 40.05], [-1.83, 5.96, 40.22], [-4.28, 0.54, 38.51], [-4.18, 4.09, 37.86], [-1.26, 5.52, 35.75], [-4.14, 5.44, 35.35], [-1.57, 2.07, 36.52], [-4.29, 0.73, 35.07], [-9.58, 0.56, 53.12], [-6.96, 5.66, 51.52], [-9.58, 6.04, 51.46], [-6.96, 2.16, 51.48], [-9.58, 4.06, 49.77], [-9.58, 0.5, 49.51], [-6.96, 2.39, 47.74], [-9.58, 2.39, 47.74], [-6.96, 5.99, 47.74], [-9.58, 0.59, 45.85], [-9.58, 4.19, 45.85], [-6.96, 5.99, 43.97], [-9.58, 5.99, 43.97], [-6.96, 2.39, 43.97], [-9.58, 4.19, 42.08], [-9.58, 0.59, 42.08], [-6.96, 2.51, 40.16], [-9.57, 2.42, 40.05], [-6.96, 6.02, 40.08], [-9.65, 0.54, 38.51], [-9.74, 4.08, 37.86], [-6.96, 5.37, 35.51], [-9.79, 5.43, 35.35], [-6.96, 2.04, 36.63], [-9.63, 0.73, 35.07], [-14.81, 0.56, 53.12], [-12.19, 5.66, 51.52], [-14.81, 6.04, 51.46], [-12.19, 2.16, 51.48], [-14.81, 4.06, 49.77], [-14.81, 0.5, 49.51], [-12.19, 2.39, 47.74], [-14.8, 2.39, 47.74], [-12.19, 5.99, 47.74], [-14.8, 0.59, 45.85], [-14.8, 4.19, 45.85], [-12.19, 5.99, 43.97], [-14.8, 5.99, 43.97], [-12.19, 2.39, 43.97], [-14.8, 4.19, 42.08], [-14.8, 0.59, 42.08], [-12.21, 2.42, 40.22], [-14.77, 2.38, 40.29], [-12.1, 5.96, 40.22], [-14.8, 0.44, 38.53], [-14.78, 4.01, 38.27], [-12.67, 5.52, 35.76], [-14.92, 5.98, 36.66], [-12.36, 2.06, 36.52], [-15.2, 0.45, 34.95]], "largest_force_eV_per_A": 0.06}, "notes_on_the_results": {"warnings": ["Alone, the slab of K₃OI has states deep in its gap, as a face that isn't fully reconstructed does. Its bare levels, the dipole and the work may therefore be far from a real surface's, and so may the line-up where the crystals hardly bond.", "The joined cell has rearranged, moving an atom of O in K₃OI by 1.2 Å, and another search could end elsewhere."]}, "run_times": ["structure search with the learned potential PET-MAD and D3 (220 atoms): 337 s on 16 vCPUs (AMD EPYC).", "r²SCAN+rVV10 potentials and edges of a bulk crystal in our DFT code, 2 runs (5 to 10 atoms): 9 to 10 s each on 16 vCPUs (AMD EPYC).", "HSE06 band edges of a bulk crystal in our DFT code, 2 runs (5 to 10 atoms): 16 to 20 s each on 16 vCPUs (AMD EPYC, Intel Xeon).", "r²SCAN+rVV10 relaxation of a slab in our DFT code, 3 runs (100 to 220 atoms): 134 to 1,115 s each on 16 vCPUs (AMD EPYC).", "r²SCAN+rVV10 single point of a slab in our DFT code (220 atoms): 524 s on 60 vCPUs (Intel Xeon).", "r²SCAN+rVV10 single point of a slab in our DFT code, 2 runs (100 to 120 atoms): 143 to 221 s each on 16 vCPUs (AMD EPYC)."]}